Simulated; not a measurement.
{"series": "Diffusion of Al along the Σ5 (001) twist boundary of metals", "what_changes": "the host", "about": "These values are gathered from the members' own records, and the series may have further members that aren't given here. A pair of members is compared in the methods that have both. The methods disagree on it if two put it in opposite orders, each by more than any stated margin, and it's otherwise too close to tell if one is within that margin. Signs are counted likewise. A percentage is null where the mean size is within the margin. Agreement between methods doesn't show that they're right.", "quantities": [{"quantity": "activation energy in the easiest direction, in eV", "methods_and_checks": ["r²SCAN forms and saddles in the DFT code, from a learned potential's search, with the other methods as single points on those structures, scaled to their own lattices. They're at 0 K, with one defect in a small periodic cell. Each activation energy counts from the lowest state in its own cell, so a boundary that binds the mover can have a higher one than the crystal and still carry more. H, B, C, N and O were made to travel only as interstitials. This sort missed its lab check, of activation energies in metals. Differences between guests in one metal were off by 0.41 eV, or 148% of their measured size. Differences between metals' self-diffusion were off by 0.50 eV, or 54% of their measured size. Most guests' measurements are of the triple product, which includes segregation, and were compared with the route's top over the guest in the perfect crystal. The median of three of our higher-energy boundaries stood for a polycrystal. Each was taken in its easiest direction, though a real polycrystal needs the harder ones too."], "members": [{"member": "Cu (fcc)", "note": "For Al in place of Cu, with one Cu vacancy, at the boundary: its highest hop along [-130] moves 4 atoms at once, by 6.4 Å in all, in a cell only 8.0 Å wide, so its barrier may depend on that width.", "r²SCAN": 0.89, "PBEsol": 0.92, "RPBE": 0.76}, {"member": "Mo (bcc)", "r²SCAN": 2.55, "PBEsol": 2.67, "RPBE": 2.45}, {"member": "Rh (fcc)", "r²SCAN": 1.77, "PBEsol": 1.89, "RPBE": 1.61}, {"member": "Ir (fcc)", "r²SCAN": 2.36, "PBEsol": 2.47, "RPBE": 2.16}], "agreement": {"margin": 0.05, "all methods": {"on_each_member's_sign": {"agree": 4, "disagree": 0}, "on_each_pair's_order": {"agree": 6, "disagree": 0}}, "PBEsol against r²SCAN": {"on_each_member's_sign": {"agree": 4, "disagree": 0}, "on_each_pair's_order": {"agree": 6, "disagree": 0}, "mean_difference": 0.095, "mean_absolute_difference_as_percent_of_the_mean_size": 5.0, "mean_absolute_difference_in_changes_between_members_as_percent_of_their_mean_size": 5.0}, "RPBE against r²SCAN": {"on_each_member's_sign": {"agree": 4, "disagree": 0}, "on_each_pair's_order": {"agree": 6, "disagree": 0}, "mean_difference": -0.147, "mean_absolute_difference_as_percent_of_the_mean_size": 7.8, "mean_absolute_difference_in_changes_between_members_as_percent_of_their_mean_size": 5.9}}}, {"quantity": "segregation energy of the lowest state, in eV (negative where it's bound)", "methods_and_checks": ["r²SCAN forms and saddles in the DFT code, from a learned potential's search, with the other methods as single points on those structures, scaled to their own lattices. They're at 0 K, with one defect in a small periodic cell. Each activation energy counts from the lowest state in its own cell, so a boundary that binds the mover can have a higher one than the crystal and still carry more. H, B, C, N and O were made to travel only as interstitials. This sort missed its lab check, of activation energies in metals. Differences between guests in one metal were off by 0.41 eV, or 148% of their measured size. Differences between metals' self-diffusion were off by 0.50 eV, or 54% of their measured size. Most guests' measurements are of the triple product, which includes segregation, and were compared with the route's top over the guest in the perfect crystal. The median of three of our higher-energy boundaries stood for a polycrystal. Each was taken in its easiest direction, though a real polycrystal needs the harder ones too."], "members": [{"member": "Cu (fcc)", "note": "For Al in place of Cu, with one Cu vacancy, at the boundary: its highest hop along [-130] moves 4 atoms at once, by 6.4 Å in all, in a cell only 8.0 Å wide, so its barrier may depend on that width.", "r²SCAN": -0.09, "PBEsol": -0.13, "RPBE": -0.05}, {"member": "Mo (bcc)", "r²SCAN": -0.28, "PBEsol": -0.21, "RPBE": -0.23}, {"member": "Rh (fcc)", "r²SCAN": -0.13, "PBEsol": -0.19, "RPBE": -0.14}, {"member": "Ir (fcc)", "r²SCAN": -0.2, "PBEsol": -0.25, "RPBE": -0.21}], "agreement": {"margin": 0.05, "all methods": {"on_each_member's_sign": {"agree": 3, "disagree": 0, "too_close_to_tell": 1}, "on_each_pair's_order": {"agree": 3, "disagree": 0, "too_close_to_tell": 3}}, "PBEsol against r²SCAN": {"on_each_member's_sign": {"agree": 4, "disagree": 0}, "on_each_pair's_order": {"agree": 3, "disagree": 0, "too_close_to_tell": 3}, "mean_difference": -0.02, "mean_absolute_difference_as_percent_of_the_mean_size": 31.4, "mean_absolute_difference_in_changes_between_members_as_percent_of_their_mean_size": 62.5}, "RPBE against r²SCAN": {"on_each_member's_sign": {"agree": 3, "disagree": 0, "too_close_to_tell": 1}, "on_each_pair's_order": {"agree": 4, "disagree": 0, "too_close_to_tell": 2}, "mean_difference": 0.0175, "mean_absolute_difference_as_percent_of_the_mean_size": 15.7, "mean_absolute_difference_in_changes_between_members_as_percent_of_their_mean_size": 35.9}}}, {"quantity": "activation energy in the easiest direction less the perfect crystal's, in eV", "methods_and_checks": ["r²SCAN forms and saddles in the DFT code, from a learned potential's search, with the other methods as single points on those structures, scaled to their own lattices. They're at 0 K, with one defect in a small periodic cell. Each activation energy counts from the lowest state in its own cell, so a boundary that binds the mover can have a higher one than the crystal and still carry more. H, B, C, N and O were made to travel only as interstitials. This sort missed its lab check, of activation energies in metals. Differences between guests in one metal were off by 0.41 eV, or 148% of their measured size. Differences between metals' self-diffusion were off by 0.50 eV, or 54% of their measured size. Most guests' measurements are of the triple product, which includes segregation, and were compared with the route's top over the guest in the perfect crystal. The median of three of our higher-energy boundaries stood for a polycrystal. Each was taken in its easiest direction, though a real polycrystal needs the harder ones too."], "members": [{"member": "Cu (fcc)", "note": "For Al in place of Cu, with one Cu vacancy, at the boundary: its highest hop along [-130] moves 4 atoms at once, by 6.4 Å in all, in a cell only 8.0 Å wide, so its barrier may depend on that width.", "r²SCAN": -0.99, "PBEsol": -1.06, "RPBE": -0.87}, {"member": "Mo (bcc)", "r²SCAN": -1.9, "PBEsol": -1.6, "RPBE": -1.53}, {"member": "Rh (fcc)", "r²SCAN": -1.7, "PBEsol": -1.92, "RPBE": -1.6}, {"member": "Ir (fcc)", "r²SCAN": -1.75, "PBEsol": -1.98, "RPBE": -1.69}], "agreement": {"margin": 0.05, "all methods": {"on_each_member's_sign": {"agree": 4, "disagree": 0}, "on_each_pair's_order": {"agree": 3, "disagree": 2, "too_close_to_tell": 1}}, "PBEsol against r²SCAN": {"on_each_member's_sign": {"agree": 4, "disagree": 0}, "on_each_pair's_order": {"agree": 3, "disagree": 2, "too_close_to_tell": 1}, "mean_difference": -0.055, "mean_absolute_difference_as_percent_of_the_mean_size": 12.9, "mean_absolute_difference_in_changes_between_members_as_percent_of_their_mean_size": 62.6}, "RPBE against r²SCAN": {"on_each_member's_sign": {"agree": 4, "disagree": 0}, "on_each_pair's_order": {"agree": 3, "disagree": 2, "too_close_to_tell": 1}, "mean_difference": 0.162, "mean_absolute_difference_as_percent_of_the_mean_size": 10.3, "mean_absolute_difference_in_changes_between_members_as_percent_of_their_mean_size": 34.2}}}, {"quantity": "activation energy of that mover's dilute flux in the easiest direction less the perfect crystal's, in eV (with the segregation energy counted)", "methods_and_checks": ["r²SCAN forms and saddles in the DFT code, from a learned potential's search, with the other methods as single points on those structures, scaled to their own lattices. They're at 0 K, with one defect in a small periodic cell. Each activation energy counts from the lowest state in its own cell, so a boundary that binds the mover can have a higher one than the crystal and still carry more. H, B, C, N and O were made to travel only as interstitials. This sort missed its lab check, of activation energies in metals. Differences between guests in one metal were off by 0.41 eV, or 148% of their measured size. Differences between metals' self-diffusion were off by 0.50 eV, or 54% of their measured size. Most guests' measurements are of the triple product, which includes segregation, and were compared with the route's top over the guest in the perfect crystal. The median of three of our higher-energy boundaries stood for a polycrystal. Each was taken in its easiest direction, though a real polycrystal needs the harder ones too."], "members": [{"member": "Cu (fcc)", "note": "For Al in place of Cu, with one Cu vacancy, at the boundary: its highest hop along [-130] moves 4 atoms at once, by 6.4 Å in all, in a cell only 8.0 Å wide, so its barrier may depend on that width.", "r²SCAN": -1.08, "PBEsol": -1.19, "RPBE": -0.92}, {"member": "Mo (bcc)", "r²SCAN": -2.18, "PBEsol": -1.81, "RPBE": -1.77}, {"member": "Rh (fcc)", "r²SCAN": -1.83, "PBEsol": -2.11, "RPBE": -1.74}, {"member": "Ir (fcc)", "r²SCAN": -1.94, "PBEsol": -2.23, "RPBE": -1.9}], "agreement": {"margin": 0.05, "all methods": {"on_each_member's_sign": {"agree": 4, "disagree": 0}, "on_each_pair's_order": {"agree": 4, "disagree": 2}}, "PBEsol against r²SCAN": {"on_each_member's_sign": {"agree": 4, "disagree": 0}, "on_each_pair's_order": {"agree": 4, "disagree": 2}, "mean_difference": -0.0775, "mean_absolute_difference_as_percent_of_the_mean_size": 14.9, "mean_absolute_difference_in_changes_between_members_as_percent_of_their_mean_size": 63.0}, "RPBE against r²SCAN": {"on_each_member's_sign": {"agree": 4, "disagree": 0}, "on_each_pair's_order": {"agree": 4, "disagree": 1, "too_close_to_tell": 1}, "mean_difference": 0.175, "mean_absolute_difference_as_percent_of_the_mean_size": 10.0, "mean_absolute_difference_in_changes_between_members_as_percent_of_their_mean_size": 34.6}}}]}